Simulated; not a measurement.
{"material": "Pm-3m PrCd(111) on C2/c Nb₂O₅(100)", "family": "metals on semiconductors and insulators", "design": {"substrate": "Nb2O5", "film": "PrCd", "fit": 1}, "method": "One abrupt interface between two stoichiometric slabs in vacuum, at 0 K, with the film strained to the substrate. Indices are on the axes of each space group's standard setting. Each crystal was relaxed beforehand in r²SCAN+rVV10 in VASP. The learned potential PET-MAD ranked its faces and endings, and with D3 chose the arrangement, and but for magnetic metals and some other magnets set the film's thinning and inner displacements and each slab's far face, which DFT holds as they are. r²SCAN+rVV10 in our DFT code (PAW, 480 eV, dipole correction) relaxed up to 6 Å on each side of the interface, and the same atoms of each slab alone, for up to three pairs of endings. The values are those of the pair with the highest work of separation less the cost of its two cuts, which is the potential's less what the bare slabs gain in DFT. Band edges are those of the unstrained bulk crystals in HSE06, plus any spin–orbit shift from r²SCAN in VASP, lined up by the atoms' potentials in each slab's middle, and followed to the interface along any field there.", "check_against_measurements": {"summary": "The barriers were compared with published measurements on 249 pairs, whatever face was measured and with a pair's two barriers related by its measured gap, and were 0.45 eV off for electrons and 0.53 for holes (root mean square), with the largest misses on wide gaps. Their differences between two substrates under one metal beat predicting none, though for electrons only narrowly without the gaps of over 5 eV, but those between two metals on one substrate didn't: they were 0.44 eV off against 0.38, though 70% of those measured at 0.2 eV or more had the right sign. The works were compared with those of 62 pairs, mostly from liquid drops on ceramics or glass and then raised by 28% (the median by which the solid metals' calculated surface energies exceed their liquids' measured surface tensions), and were 0.76 J/m² too high on average, most of all on nitrides, SiC and diamond, and their differences were worse than predicting none (1.04 against 0.54 J/m²). The dipole is unchecked. Where two metals' barriers were calculated to differ by 0.65 eV or more, the measured difference was typically a third of that, so a ranking of metals is the calculation's, and may not hold in real contacts. The 25 electron barriers that were calculated at 0.6 eV or less, with 1.5 eV or more for holes, were 0.5 eV too low on average. About a fifth of the library was added after this comparison: most of its magnets, ordered alloys and semimetals, every crystal of over 24 atoms, and those with Pr, Nd or a noble gas. Eleven electron barriers with those metals, seven of them Cr's, were then 0.77 eV off, or 0.43 without Cr on BN, which was 2.2 eV too low. Three more were stopped unfinished.", "properties": {"electron barrier": {"bar": "missed, with an error in a change of substrate of 0.63 eV, against a bar of 0.40 and 1.31 for predicting no change", "least_change_taken_as_resolved": "0.65 eV"}, "hole barrier": {"bar": "missed, with an error in a change of substrate of 0.80 eV, against a bar of 0.40 and 1.71 for predicting no change", "least_change_taken_as_resolved": "0.8 eV"}}, "failed": {"a barrier's change between two metals on one substrate": "an error of 0.44 eV, against a bar of 0.40 and 0.38 for predicting no change", "work of separation": "an error in a change of 1.04 J/m², against a bar of 0.45 and 0.54 for predicting no change"}}, "known_limit": "Against measurements of liquid metals on crystals with a gap, this method's works of separation did worse than predicting no change. They are those of ideal, clean faces, and can be many times the measured ones, above all on diamond, SiC and nitrides. Our DFT code often warns that a k-mesh, which is shifted off Γ, lacks the crystal's symmetry. For 107 bulk crystals with that warning, the HSE06 gaps were within 0.1 eV of VASP's. Its effect on the slabs is untested.", "warnings": ["The 4f electrons of Pr are held in the core, as for a trivalent atom, by pslibrary's PAW files with an added f projector that was set by agreement with VASP.", "Nothing tests how far the two crystals would react in time, or whether this interface could be grown. Other faces, endings or oxygen contents can give very different values."], "caution": "Some of these results are doubtful; see the notes after them.", "substrate": {"formula": "Nb2O5", "space_group": "C2/c", "lattice_lengths_A": [12.77, 4.868, 5.545], "face": "(100)", "cells_in_the_ending": 1, "outer_planes_before_relaxing": "O₂, Nb₂ at 0.8 Å, O₂ at 1.2 Å, O₂ at 2.5 Å", "on_the_relaxed_bare_face": "each element's outermost atom lies at a depth of 0.0 Å for O and 0.8 Å for Nb", "hse06_gap_eV": 4.11, "r2scan_rvv10_gap_without_spin_orbit_coupling_eV": 3.09, "spin_orbit_coupling_included": true, "bare_ionisation_energy_eV": 8.83, "bare_electron_affinity_eV": 4.72}, "film": {"formula": "PrCd", "space_group": "Pm-3m", "lattice_lengths_A": [3.85, 3.85, 3.85], "face": "(111)", "cells_in_the_ending": 1, "outer_planes_before_relaxing": "Pr, Cd at 1.1 Å, Pr at 2.2 Å", "on_the_relaxed_bare_face": "each element's outermost atom lies at a depth of 0.0 Å for Pr and 0.8 Å for Cd", "note": "The lattice lengths are the unstrained crystal's, and the bare levels the strained film's.", "bare_work_function_eV": 2.65}, "fit": "2 cells of PrCd(111) on 2 of Nb₂O₅(100), with [10-1] along [001], in 54.0 Å² and 108 atoms; the film is strained by +3.2% and +1.8% in the plane and −1.9% along its normal", "values": {"electron_barrier_eV": 0.23, "hole_barrier_eV": 3.88, "work_of_separation_J_per_m2": 1.9, "shortest_distance_across_A": 2.33, "interface_dipole_eV": -2.3}, "standard_errors": {"electron_barrier_eV": 0.2, "hole_barrier_eV": 0.2, "interface_dipole_eV": 0.2}, "definitions": {"electron_barrier_eV": "The substrate's conduction edge less the Fermi level.", "hole_barrier_eV": "The Fermi level less the substrate's valence edge.", "work_of_separation_J_per_m2": "The energy to part the interface into two relaxed slabs, with the film still strained.", "shortest_distance_across_A": "The shortest distance between an atom of the substrate and one of the film.", "interface_dipole_eV": "How far joining raises the film's levels against the substrate's, from where a common vacuum level puts them.", "standard_errors": "Rough allowances for tied endings, a field in a slab, charge in r²SCAN's bands or a semimetal's gap on the k-mesh. They aren't statistical, and leave out the method's own error."}, "search": ["the learned potential PET-MAD, with D3's dispersion, relaxed 32 placings of 2 pairs of endings, and has a work of separation of 2.10 J/m² for this one", "Nb₂O₅ ends, before relaxing and in one cell of its face, in O₂, Nb₂ at 0.8 Å, O₂ at 1.2 Å, O₂ at 2.5 Å", "PrCd ends, before relaxing and in one cell of its face, in Pr, Cd at 1.1 Å, Pr at 2.2 Å", "the potential has no spin, and was given La in place of Pr"], "other_endings": ["in the same DFT with PrCd ending in Cd, Pr at 1.1 Å, Cd at 2.2 Å, which ranks 0.47 J/m² behind: electron barrier 0.29 eV, hole barrier 3.82 eV, dipole −1.40 eV and work of separation 1.43 J/m², with a bare work function of 3.62 eV for PrCd and Pr–O nearest across (its joined cell's furthest atom, of Cd, moved 0.70 Å; less sure, for charge in r²SCAN's own bands and states deep in a bare slab's gap)"], "bonding": "shortest distance across 2.33 Å (Pr–O, the film's atom first); contacts within 1.17 times their covalent radii and 0.7 Å of both atoms' shortest: Pr–O 14.8 per nm² at 2.33–2.60 Å", "structure": {"cell_A": [[0.0, 5.545, 0.0], [-9.736, 0.0, 0.0], [0.0, 0.0, 44.8]], "symbols": "O O Nb Nb O O O O O O Nb Nb O O O O Nb Nb O O O O O O Nb Nb O O O O Nb Nb O O O O O O Nb Nb O O O O Nb Nb O O O O O O Nb Nb O O O O Nb Nb O O O O O O Nb Nb O O O O Nb Nb O O O O O O Nb Nb O O Cd Pr Cd Pr Cd Pr Cd Pr Cd Pr Cd Pr Cd Pr Cd Pr Cd Pr Cd Pr Cd Pr Cd Pr", "substrate_atoms": 84, "positions_from_the_learned_potential_A": [[-4.73, 5.12, 6.62], [-0.14, 2.35, 6.62], [-3.79, 3.54, 7.42], [-1.09, 0.77, 7.42], [-2.54, 2.12, 7.4], [-2.33, 4.9, 7.4], [-0.51, 0.87, 9.21], [-4.36, 3.64, 9.21], [-2.15, 2.78, 10.54], [-2.72, 0.01, 10.54], [-1.18, 1.32, 10.94], [-3.68, 4.09, 10.95], [-0.35, 4.97, 11.75], [-4.52, 2.2, 11.75], [-2.08, 1.14, 12.84], [-2.79, 3.91, 12.84], [-1.26, 4.81, 13.66], [-3.61, 2.03, 13.66], [-0.28, 3.34, 14.04], [-4.59, 0.57, 14.04], [-2.92, 2.5, 15.38], [-1.95, 5.27, 15.38], [-4.59, 4.43, 16.72], [-0.28, 1.66, 16.72], [-3.61, 2.97, 17.1], [-1.26, 0.19, 17.1], [-2.79, 1.09, 17.92], [-2.08, 3.86, 17.92], [-4.52, 2.78, 19.04], [-0.34, 0.01, 19.04], [-3.66, 0.93, 19.83], [-1.21, 3.7, 19.81], [-2.7, 5.01, 20.2], [-2.17, 2.23, 20.2], [-0.8, 4.08, 21.8], [-4.05, 1.29, 21.83], [-2.41, 0.02, 24.2], [-2.43, 2.8, 24.19], [-1.02, 4.21, 23.6], [-3.83, 1.44, 23.64], [-9.58, 2.78, 24.27], [-5.04, 0.0, 24.3], [-9.59, 5.12, 6.62], [-5.01, 2.35, 6.62], [-8.66, 3.54, 7.42], [-5.95, 0.77, 7.42], [-7.41, 2.12, 7.4], [-7.2, 4.9, 7.4], [-5.38, 0.87, 9.21], [-9.22, 3.64, 9.21], [-7.02, 2.78, 10.54], [-7.58, 0.01, 10.54], [-6.05, 1.32, 10.94], [-8.55, 4.09, 10.95], [-5.22, 4.97, 11.75], [-9.38, 2.2, 11.75], [-6.95, 1.14, 12.84], [-7.65, 3.91, 12.84], [-6.13, 4.81, 13.66], [-8.48, 2.03, 13.66], [-5.14, 3.34, 14.04], [-9.46, 0.57, 14.04], [-7.79, 2.5, 15.38], [-6.82, 5.27, 15.38], [-9.46, 4.43, 16.72], [-5.14, 1.66, 16.72], [-8.48, 2.97, 17.1], [-6.13, 0.19, 17.1], [-7.65, 1.09, 17.92], [-6.95, 3.86, 17.92], [-9.38, 2.82, 19.05], [-5.22, 0.06, 19.05], [-8.53, 0.9, 19.72], [-6.08, 3.68, 19.72], [-7.6, 4.98, 20.25], [-7.0, 2.21, 20.25], [-5.19, 4.16, 21.44], [-9.41, 1.39, 21.44], [-7.12, 0.38, 22.9], [-7.48, 3.15, 22.91], [-6.05, 4.33, 23.04], [-8.55, 1.55, 23.04], [-5.07, 2.91, 24.11], [-9.52, 0.12, 24.11], [-1.8, 4.15, 38.18], [-3.45, 1.38, 37.33], [-5.09, 4.15, 36.44], [-1.86, 4.15, 35.07], [-3.49, 1.39, 34.06], [-5.12, 4.16, 32.91], [-1.88, 4.16, 31.82], [-3.6, 1.39, 30.83], [-5.16, 4.16, 29.18], [-1.87, 4.17, 28.72], [-3.61, 1.4, 27.7], [-3.88, 4.16, 25.77], [-6.67, 1.38, 38.18], [-8.32, 4.15, 37.33], [-0.22, 1.38, 36.44], [-6.72, 1.38, 35.07], [-8.36, 4.16, 34.06], [-0.25, 1.39, 32.91], [-6.74, 1.39, 31.82], [-8.28, 4.16, 30.76], [-0.23, 1.4, 29.39], [-6.82, 1.38, 28.42], [-8.54, 4.16, 27.55], [-0.96, 1.39, 25.79]], "relaxed_positions_A": [[-4.73, 5.12, 6.62], [-0.14, 2.35, 6.62], [-3.79, 3.54, 7.42], [-1.09, 0.77, 7.42], [-2.54, 2.12, 7.4], [-2.33, 4.9, 7.4], [-0.51, 0.87, 9.21], [-4.36, 3.64, 9.21], [-2.15, 2.78, 10.54], [-2.72, 0.01, 10.54], [-1.18, 1.32, 10.94], [-3.68, 4.09, 10.95], [-0.35, 4.97, 11.75], [-4.52, 2.2, 11.75], [-2.08, 1.14, 12.84], [-2.79, 3.91, 12.84], [-1.26, 4.81, 13.66], [-3.61, 2.03, 13.66], [-0.28, 3.34, 14.04], [-4.59, 0.57, 14.04], [-2.92, 2.5, 15.38], [-1.95, 5.27, 15.38], [-4.59, 4.43, 16.72], [-0.28, 1.66, 16.72], [-3.61, 2.97, 17.1], [-1.26, 0.19, 17.1], [-2.79, 1.09, 17.92], [-2.08, 3.86, 17.92], [-4.52, 2.79, 19.01], [-0.35, 0.02, 19.01], [-3.68, 0.96, 19.84], [-1.19, 3.73, 19.84], [-2.68, 5.04, 20.2], [-2.19, 2.27, 20.2], [-0.77, 4.09, 21.82], [-4.09, 1.31, 21.82], [-2.42, 0.06, 24.13], [-2.43, 2.83, 24.13], [-1.0, 4.24, 23.64], [-3.85, 1.46, 23.64], [-9.58, 2.79, 24.28], [-5.03, 0.03, 24.28], [-9.59, 5.12, 6.62], [-5.01, 2.35, 6.62], [-8.66, 3.54, 7.42], [-5.95, 0.77, 7.42], [-7.41, 2.12, 7.4], [-7.2, 4.9, 7.4], [-5.38, 0.87, 9.21], [-9.22, 3.64, 9.21], [-7.02, 2.78, 10.54], [-7.58, 0.01, 10.54], [-6.05, 1.32, 10.94], [-8.55, 4.09, 10.95], [-5.22, 4.97, 11.75], [-9.38, 2.2, 11.75], [-6.95, 1.14, 12.84], [-7.65, 3.91, 12.84], [-6.13, 4.81, 13.66], [-8.48, 2.03, 13.66], [-5.14, 3.34, 14.04], [-9.46, 0.57, 14.04], [-7.79, 2.5, 15.38], [-6.82, 5.27, 15.38], [-9.46, 4.43, 16.72], [-5.14, 1.66, 16.72], [-8.48, 2.97, 17.1], [-6.13, 0.19, 17.1], [-7.65, 1.09, 17.92], [-6.95, 3.86, 17.92], [-9.38, 2.83, 19.03], [-5.23, 0.06, 19.03], [-8.54, 0.93, 19.74], [-6.07, 3.7, 19.74], [-7.59, 5.0, 20.24], [-7.01, 2.23, 20.24], [-5.19, 4.17, 21.45], [-9.42, 1.4, 21.44], [-7.17, 0.32, 22.95], [-7.44, 3.09, 22.95], [-6.05, 4.33, 23.06], [-8.57, 1.56, 23.06], [-5.07, 2.9, 24.14], [-9.54, 0.13, 24.14], [-1.81, 4.18, 38.06], [-3.46, 1.41, 37.21], [-5.1, 4.18, 36.32], [-1.86, 4.18, 34.95], [-3.49, 1.42, 33.94], [-5.13, 4.19, 32.78], [-1.88, 4.19, 31.69], [-3.6, 1.42, 30.72], [-5.05, 4.18, 29.15], [-1.78, 4.2, 28.65], [-3.65, 1.43, 27.62], [-3.83, 4.2, 25.73], [-6.68, 1.41, 38.06], [-8.33, 4.18, 37.21], [-0.23, 1.41, 36.32], [-6.73, 1.41, 34.95], [-8.36, 4.19, 33.94], [-0.26, 1.42, 32.78], [-6.75, 1.42, 31.69], [-8.25, 4.19, 30.6], [-0.23, 1.43, 29.39], [-6.82, 1.42, 28.38], [-8.6, 4.2, 27.37], [-1.02, 1.42, 25.8]], "largest_force_eV_per_A": 0.058}, "notes_on_the_results": {"warnings": ["Alone, the slab of Nb₂O₅ has states deep in its gap, as a face that isn't fully reconstructed does. Its bare levels, the dipole and the work may therefore be far from a real surface's, and so may the line-up where the crystals hardly bond.", "The Fermi level has reached r²SCAN's own conduction band, whose carriers hold it back, so the barriers are less sure. The edges are read just behind the relaxed atoms.", "The joined cell has rearranged, moving an atom of O in Nb₂O₅ by 1.4 Å and an atom of Pr in PrCd by 1.4 Å, and another search could end elsewhere."]}, "run_times": ["structure search with the learned potential PET-MAD and D3 (108 atoms): 255 s on 16 vCPUs (AMD EPYC).", "r²SCAN+rVV10 potentials and edges of a bulk crystal in our DFT code (14 atoms): 8 s on 16 vCPUs (Intel Xeon).", "HSE06 band edges of a bulk crystal in our DFT code (14 atoms): 19 s on 16 vCPUs (Intel Xeon).", "r²SCAN+rVV10 relaxation of a slab in our DFT code, 5 runs (24 to 108 atoms): 57 to 1,070 s each on 16 vCPUs (Intel Xeon).", "r²SCAN+rVV10 single point of a slab in our DFT code, 5 runs (24 to 108 atoms): 30 to 390 s each on 16 vCPUs (Intel Xeon)."]}